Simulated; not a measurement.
{"material": "R-3c InBO₃(10-14) on Pnma Ca₂Ge(001)", "family": "junctions of semiconductors and insulators", "design": {"substrate": "Ca2Ge", "film": "InBO3", "fit": 1}, "method": "One abrupt interface between two stoichiometric slabs in vacuum, at 0 K, with the film strained to the substrate. Indices are on the axes of each space group's standard setting. Each crystal was relaxed beforehand in r²SCAN+rVV10 in VASP. The learned potential PET-MAD ranked its faces and endings, and with D3 chose the arrangement, and but for magnetic metals and some other magnets set the film's thinning and inner displacements and each slab's far face, which DFT holds as they are. r²SCAN+rVV10 in our DFT code (PAW, 480 eV, dipole correction) relaxed up to 6 Å on each side of the interface, and the same atoms of each slab alone, for up to three pairs of endings. The values are those of the pair with the highest work of separation less the cost of its two cuts, which is the potential's less what the bare slabs gain in DFT. Band edges are those of the unstrained bulk crystals in HSE06, plus any spin–orbit shift from r²SCAN in VASP, lined up by the atoms' potentials in each slab's middle, and followed to the interface along any field there.", "check_against_measurements": {"summary": "The valence offsets were compared with published measurements on 103 pairs, whatever face was measured, and the conduction offsets on 40, many of them derived from measured gaps. They were 0.91 and 0.93 eV off (root mean square). Half of the valence offsets were within 0.38 eV, but 19 missed by over 1 eV, and the worst by 3.9 eV. Sorted afterwards, those with a face that is said to be made neutral by a partly filled plane, or with a warning of a field, did no better than predicting no change, and those with a gap of over 6 eV were about 1.2 eV off. The work and the dipole are unchecked. About a fifth of the library was added after this comparison: most of its magnets, ordered alloys and semimetals, every crystal of over 24 atoms, and those with Pr, Nd or a noble gas.", "properties": {"valence offset": {"bar": "missed, with a mean error in a change of 0.92 eV, against a bar of 0.35 and 1.76 for predicting no change", "least_change_taken_as_resolved": "0.95 eV"}, "conduction offset": {"bar": "missed, with a mean error in a change of 0.70 eV, against a bar of 0.35 and 1.42 for predicting no change", "least_change_taken_as_resolved": "0.95 eV"}}}, "known_limit": "Our DFT code often warns that a k-mesh, which is shifted off Γ, lacks the crystal's symmetry. For 107 bulk crystals with that warning, the HSE06 gaps were within 0.1 eV of VASP's. Its effect on the slabs is untested.", "warnings": ["Nothing tests how far the two crystals would react in time, or whether this interface could be grown. Other faces, endings or oxygen contents can give very different values."], "caution": "Some of these results are doubtful; see the notes after them.", "substrate": {"formula": "Ca2Ge", "space_group": "Pnma", "lattice_lengths_A": [7.615, 4.823, 8.999], "face": "(001)", "cells_in_the_ending": 1, "outer_planes_before_relaxing": "Ca, CaGe at 0.8 Å, CaGe at 2.4 Å", "on_the_relaxed_bare_face": "each element's outermost atom lies at a depth of 0.0 Å for Ca and 0.7 Å for Ge", "hse06_gap_eV": 0.69, "r2scan_rvv10_gap_without_spin_orbit_coupling_eV": 0.56, "spin_orbit_coupling_included": true, "bare_ionisation_energy_eV": 2.73, "bare_electron_affinity_eV": 2.03}, "film": {"formula": "InBO3", "space_group": "R-3c", "lattice_lengths_A": [4.84, 4.84, 15.442], "face": "(10-14)", "cells_in_the_ending": 1, "outer_planes_before_relaxing": "O₂, In₂B₂O₂ at 0.8 Å, O₂ at 1.6 Å, O₂ at 2.8 Å", "on_the_relaxed_bare_face": "each element's outermost atom lies at a depth of 0.0 Å for O, 0.7 Å for B and 0.9 Å for In", "note": "The lattice lengths are the unstrained crystal's, and the bare levels the strained film's.", "hse06_gap_eV": 4.76, "r2scan_rvv10_gap_without_spin_orbit_coupling_eV": 3.6, "spin_orbit_coupling_included": true, "bare_ionisation_energy_eV": 8.49, "bare_electron_affinity_eV": 3.73}, "fit": "1 cell of InBO₃(10-14) on 1 of Ca₂Ge(001), with [1-210] along [010], in 36.7 Å² and 100 atoms; the film is strained by +0.2% and −0.4% in the plane and +0.3% along its normal", "values": {"valence_offset_eV": -4.51, "conduction_offset_eV": -0.45, "work_of_separation_J_per_m2": 1.81, "shortest_distance_across_A": 2.24, "interface_dipole_eV": 1.25, "alignment": "staggered (type II), with the lower conduction edge in InBO₃ and the higher valence edge in Ca₂Ge"}, "standard_errors": {"valence_offset_eV": 0.2, "conduction_offset_eV": 0.2, "interface_dipole_eV": 0.2}, "definitions": {"valence_offset_eV": "The film's valence edge less the substrate's.", "conduction_offset_eV": "The film's conduction edge less the substrate's.", "work_of_separation_J_per_m2": "The energy to part the interface into two relaxed slabs, with the film still strained.", "shortest_distance_across_A": "The shortest distance between an atom of the substrate and one of the film.", "interface_dipole_eV": "How far joining raises the film's levels against the substrate's, from where a common vacuum level puts them.", "standard_errors": "Rough allowances for tied endings, a field in a slab, charge in r²SCAN's bands or a semimetal's gap on the k-mesh. They aren't statistical, and leave out the method's own error."}, "search": ["the learned potential PET-MAD, with D3's dispersion, relaxed 32 placings, and has a work of separation of 1.99 J/m² for this one", "Ca₂Ge ends, before relaxing and in one cell of its face, in Ca, CaGe at 0.8 Å, CaGe at 2.4 Å", "InBO₃ ends, before relaxing and in one cell of its face, in O₂, In₂B₂O₂ at 0.8 Å, O₂ at 1.6 Å, O₂ at 2.8 Å"], "other_endings": [], "bonding": "shortest distance across 2.24 Å (O–Ca, the film's atom first); contacts within 1.17 times their covalent radii and 0.7 Å of both atoms' shortest: O–Ca 13.6 per nm² at 2.24–2.72 Å, B–Ca 2.7 per nm² at 2.75 Å, In–Ge 2.7 per nm² at 2.75 Å", "structure": {"cell_A": [[4.823, 0.0, 0.0], [0.0, 7.615, 0.0], [0.0, 0.0, 56.0]], "symbols": "Ca Ge Ca Ca Ge Ca Ca Ge Ca Ca Ge Ca Ca Ge Ca Ca Ge Ca Ca Ge Ca Ca Ge Ca Ca Ge Ca Ca Ge Ca O O In In B B O O O O O O In In B B O O O O O O In In B B O O O O O O In In B B O O O O O O In In B B O O O O O O In In B B O O O O O O In In B B O O O O", "substrate_atoms": 30, "positions_from_the_learned_potential_A": [[3.62, 3.53, 7.41], [1.2, 1.95, 8.06], [1.2, 6.62, 8.06], [3.61, 1.08, 9.57], [3.61, 5.69, 9.69], [1.2, 3.7, 10.46], [1.21, 7.52, 11.74], [3.62, 1.93, 12.41], [3.62, 4.98, 12.66], [1.21, 2.63, 14.03], [1.21, 5.68, 14.27], [3.62, 0.14, 14.95], [3.62, 3.95, 16.24], [1.21, 1.88, 16.91], [1.21, 6.44, 17.16], [3.62, 1.17, 18.53], [3.62, 5.74, 18.77], [1.21, 3.67, 19.45], [1.21, 7.47, 20.74], [3.62, 1.93, 21.41], [3.62, 4.98, 21.65], [1.21, 2.63, 23.03], [1.21, 5.68, 23.27], [3.62, 0.13, 24.05], [3.61, 3.71, 25.32], [1.24, 1.73, 25.79], [1.19, 6.36, 26.19], [3.58, 0.78, 27.93], [3.58, 5.43, 27.75], [1.07, 3.47, 28.26], [0.65, 4.67, 48.59], [2.18, 0.86, 48.59], [3.78, 1.83, 47.71], [3.88, 5.63, 47.71], [1.48, 7.59, 47.87], [1.36, 3.78, 47.87], [0.08, 7.57, 47.9], [2.76, 3.76, 47.9], [2.12, 6.65, 47.04], [0.71, 2.84, 47.04], [3.14, 1.53, 45.69], [4.52, 5.34, 45.69], [1.44, 6.36, 44.96], [1.39, 2.55, 44.96], [3.83, 4.44, 44.92], [3.83, 0.64, 44.92], [2.46, 4.44, 44.96], [0.38, 0.63, 44.96], [4.51, 3.55, 44.13], [3.15, 7.36, 44.13], [0.73, 6.02, 42.92], [2.11, 2.22, 42.92], [3.83, 3.26, 42.11], [3.83, 7.06, 42.11], [1.42, 1.35, 42.11], [1.42, 5.16, 42.11], [0.04, 1.35, 42.11], [2.79, 5.16, 42.1], [2.11, 0.49, 41.29], [0.72, 4.3, 41.29], [3.14, 2.93, 40.08], [4.52, 6.74, 40.08], [1.42, 0.17, 39.26], [1.42, 3.97, 39.26], [3.83, 5.88, 39.26], [3.83, 2.07, 39.26], [2.46, 5.88, 39.26], [0.38, 2.07, 39.26], [4.52, 5.01, 38.44], [3.14, 1.21, 38.44], [0.73, 7.46, 37.23], [2.11, 3.65, 37.23], [3.83, 4.69, 36.41], [3.83, 0.88, 36.41], [1.42, 2.79, 36.41], [1.42, 6.6, 36.41], [0.04, 2.79, 36.41], [2.79, 6.6, 36.41], [2.11, 1.92, 35.59], [0.72, 5.73, 35.59], [3.15, 4.46, 34.36], [4.51, 0.5, 34.31], [1.4, 1.58, 33.64], [1.37, 5.48, 33.59], [3.82, 7.3, 33.44], [3.82, 3.55, 33.6], [2.45, 7.33, 33.46], [0.37, 3.53, 33.52], [4.49, 6.47, 32.55], [3.11, 2.62, 32.86], [0.82, 1.28, 31.59], [2.09, 5.2, 31.58], [3.79, 5.96, 30.5], [3.9, 2.27, 30.97], [1.56, 4.2, 30.83], [1.34, 1.09, 30.32], [0.2, 4.09, 30.62], [2.65, 0.69, 30.12], [2.37, 3.4, 30.08], [0.46, 1.42, 29.3]], "relaxed_positions_A": [[3.62, 3.53, 7.41], [1.2, 1.95, 8.06], [1.2, 6.62, 8.06], [3.61, 1.08, 9.57], [3.61, 5.69, 9.69], [1.2, 3.7, 10.46], [1.21, 7.52, 11.74], [3.62, 1.93, 12.41], [3.62, 4.98, 12.66], [1.21, 2.63, 14.03], [1.21, 5.68, 14.27], [3.62, 0.14, 14.95], [3.62, 3.95, 16.24], [1.21, 1.88, 16.91], [1.21, 6.44, 17.16], [3.62, 1.17, 18.53], [3.62, 5.74, 18.77], [1.21, 3.67, 19.45], [1.21, 7.47, 20.74], [3.62, 1.93, 21.41], [3.62, 4.98, 21.65], [1.21, 2.63, 23.03], [1.21, 5.68, 23.27], [3.61, 0.14, 23.95], [3.63, 3.71, 25.29], [1.27, 1.73, 25.83], [1.21, 6.39, 26.16], [3.61, 0.81, 27.86], [3.61, 5.45, 27.74], [1.1, 3.49, 28.24], [0.64, 4.66, 48.6], [2.17, 0.86, 48.6], [3.76, 1.82, 47.71], [3.87, 5.63, 47.71], [1.47, 7.58, 47.88], [1.34, 3.77, 47.88], [0.07, 7.56, 47.9], [2.74, 3.75, 47.9], [2.11, 6.64, 47.04], [0.7, 2.83, 47.04], [3.12, 1.52, 45.7], [4.51, 5.33, 45.7], [1.43, 6.35, 44.97], [1.38, 2.54, 44.97], [3.81, 4.44, 44.92], [3.82, 0.63, 44.92], [2.44, 4.43, 44.97], [0.37, 0.62, 44.97], [4.49, 3.55, 44.13], [3.14, 7.35, 44.13], [0.71, 6.02, 42.93], [2.1, 2.21, 42.93], [3.82, 3.25, 42.11], [3.82, 7.06, 42.11], [1.41, 1.35, 42.11], [1.4, 5.15, 42.11], [0.03, 1.34, 42.11], [2.78, 5.15, 42.11], [2.1, 0.48, 41.29], [0.71, 4.29, 41.29], [3.12, 2.93, 40.08], [4.51, 6.74, 40.08], [1.4, 0.16, 39.26], [1.4, 3.97, 39.26], [3.82, 5.87, 39.26], [3.81, 2.06, 39.26], [2.44, 5.87, 39.26], [0.37, 2.06, 39.26], [4.51, 5.0, 38.45], [3.12, 1.2, 38.44], [0.71, 7.45, 37.24], [2.1, 3.65, 37.23], [3.82, 4.68, 36.42], [3.82, 0.88, 36.42], [1.41, 2.78, 36.42], [1.4, 6.59, 36.42], [0.03, 2.78, 36.42], [2.78, 6.59, 36.42], [2.1, 1.91, 35.6], [0.71, 5.72, 35.6], [3.12, 4.44, 34.39], [4.51, 0.51, 34.36], [1.38, 1.58, 33.61], [1.36, 5.48, 33.56], [3.81, 7.29, 33.5], [3.81, 3.54, 33.62], [2.44, 7.33, 33.55], [0.37, 3.53, 33.58], [4.47, 6.46, 32.62], [3.12, 2.61, 32.86], [0.8, 1.26, 31.59], [2.08, 5.24, 31.58], [3.77, 5.99, 30.44], [3.87, 2.28, 30.92], [1.52, 4.22, 30.86], [1.32, 1.11, 30.32], [0.16, 4.12, 30.71], [2.61, 0.71, 30.09], [2.31, 3.39, 30.12], [0.42, 1.47, 29.32]], "largest_force_eV_per_A": 0.041}, "notes_on_the_results": {"warnings": ["In r²SCAN's narrower gaps the two crystals' bands overlap, so charge that passes between them may make the offsets too small.", "The joined cell has rearranged, moving an atom of O in InBO₃ by 2.0 Å, and another search could end elsewhere."]}, "run_times": ["structure search with the learned potential PET-MAD and D3 (100 atoms): 314 s on 16 vCPUs (AMD EPYC).", "r²SCAN+rVV10 potentials and edges of a bulk crystal in our DFT code, 2 runs (10 to 12 atoms): 6 to 7 s each on 16 vCPUs (AMD EPYC, Intel Xeon).", "HSE06 band edges of a bulk crystal in our DFT code, 2 runs (10 to 12 atoms): 9 to 10 s each on 16 vCPUs (AMD EPYC, Intel Xeon).", "r²SCAN+rVV10 relaxation of a slab in our DFT code, 3 runs (30 to 100 atoms): 32 to 141 s each on 16 vCPUs (AMD EPYC, Intel Xeon).", "r²SCAN+rVV10 single point of a slab in our DFT code, 3 runs (30 to 100 atoms): 40 to 188 s each on 16 vCPUs (AMD EPYC, Intel Xeon)."]}